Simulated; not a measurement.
{"series": "Adsorption of NHx on AlN(10-10), with one NH₂ on each top Al and one H on each top N", "what_changes": "the number of H", "about": "These values are gathered from the members' own records, and the series may have further members that aren't given here. A pair of members is compared in the methods that have both. The methods disagree on it if two put it in opposite orders, each by more than any stated margin, and it's otherwise too close to tell if one is within that margin. Signs are counted likewise. A percentage is null where the mean size is within the margin. Agreement between methods doesn't show that they're right.", "quantities": [{"quantity": "adsorption energy, in eV", "methods_and_checks": ["Plane-wave PAW DFT, with one adsorbate in a periodic slab's cell. A learned potential proposed the poses, r²SCAN+rVV10 relaxed the best, and the other functionals took its lowest structure, which they relaxed again on metals and left as it was elsewhere, so another form may be lower in them. Each value is for the lowest structure found in which the adsorbate stays whole, counted from the clean slab and the free adsorbate, and is negative for binding. A member that reacted in every start, or in effect in its lowest structure, is missing. Reactions weren't searched for and no barrier was calculated, so a member with no remark on a lower product may be only metastable too. Members can also differ in their cell, as each one's coverage shows, and unlike surfaces in their slab's thickness and in how fully they're ended."], "members": [{"member": "N", "note": "1.1 per nm²; no bond to the surface; the search also met a lower product of a reaction, at -2.45 eV in r²SCAN+rVV10; its class is unchecked against measurements", "r²SCAN+rVV10": -0.19, "rev-vdW-DF2": -0.23, "RPBE-D3": -0.21, "HSE06-D3": -0.11, "ωB97M-V": -0.12}, {"member": "NH2", "note": "1.1 per nm²; hydrogen-bonded; its class is unchecked against measurements", "r²SCAN+rVV10": -0.38, "rev-vdW-DF2": -0.45, "RPBE-D3": -0.42, "HSE06-D3": -0.32, "ωB97M-V": -0.28}, {"member": "NH3", "note": "1.1 per nm²; hydrogen-bonded; its class is unchecked against measurements", "r²SCAN+rVV10": -0.36, "rev-vdW-DF2": -0.32, "RPBE-D3": -0.34, "HSE06-D3": -0.36, "ωB97M-V": -0.34}], "agreement": {"margin": 0.05, "all methods": {"on_each_member's_sign": {"agree": 3, "disagree": 0}, "on_each_pair's_order": {"agree": 2, "disagree": 1}}, "rev-vdW-DF2 against r²SCAN+rVV10": {"on_each_member's_sign": {"agree": 3, "disagree": 0}, "on_each_pair's_order": {"agree": 2, "disagree": 0, "too_close_to_tell": 1}, "mean_difference": -0.0233, "mean_absolute_difference_as_percent_of_the_mean_size": 16.1, "mean_absolute_difference_in_changes_between_members_as_percent_of_their_mean_size": 57.9}, "RPBE-D3 against r²SCAN+rVV10": {"on_each_member's_sign": {"agree": 3, "disagree": 0}, "on_each_pair's_order": {"agree": 2, "disagree": 0, "too_close_to_tell": 1}, "mean_difference": -0.0133, "mean_absolute_difference_as_percent_of_the_mean_size": 8.6, "mean_absolute_difference_in_changes_between_members_as_percent_of_their_mean_size": 31.6}, "HSE06-D3 against r²SCAN+rVV10": {"on_each_member's_sign": {"agree": 3, "disagree": 0}, "on_each_pair's_order": {"agree": 2, "disagree": 0, "too_close_to_tell": 1}, "mean_difference": 0.0467, "mean_absolute_difference_as_percent_of_the_mean_size": 15.1, "mean_absolute_difference_in_changes_between_members_as_percent_of_their_mean_size": 42.1}, "ωB97M-V against r²SCAN+rVV10": {"on_each_member's_sign": {"agree": 3, "disagree": 0}, "on_each_pair's_order": {"agree": 2, "disagree": 0, "too_close_to_tell": 1}, "mean_difference": 0.0633, "mean_absolute_difference_as_percent_of_the_mean_size": 20.4, "mean_absolute_difference_in_changes_between_members_as_percent_of_their_mean_size": 42.1}}}]}